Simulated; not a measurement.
{"formula": "Ba4LaIr3O12", "space_group": "C2/m", "property": "infrared spectrum", "method": {"name": "PBEsol+U (U = 2.5 eV on Ir), from the harmonic vibrations at Γ and the Born charges", "program": "dft", "known_error": "In our tests of r²SCAN on 200 measured infrared and Raman lines of 41 crystals, half of the frequencies were within 1.6% and nine in ten within 7%, soft ones worst, but no intensity was compared with a measurement; none of those tests was on a magnet or was in PBEsol+U."}, "notes": ["By symmetry, the optical modes are 16Ag + 11Bg, seen in Raman spectra alone; and 12Au + 18Bu, seen in infrared spectra alone.", "Only a few kinds of bond are examined in naming a mode's motion, so it may also stretch others.", "The lines are at their harmonic, transverse frequencies. Stability away from Γ wasn't calculated. Intensities are areas, averaged over directions and for a mole of the formula as it's written. A relative one has the largest as 100, and is null where symmetry forbids the line. Brackets give the direction of the field that is absorbed. Only the main shares of the kinetic energy are given.", "The remaining notes are on the crystal's structure and ground state.", "The ground state's two gaps alone don't show whether spin–orbit coupling has inverted the bands.", "The magnetic orders were compared without spin–orbit coupling, which is strong on Ir, and can change which is lowest.", "r²SCAN can choose the wrong magnetic order, or give one to a crystal that really has none."], "caution": "Some of these results are doubtful; see the notes after them.", "values": {"infrared_active_lines": 30, "strongest_line_cm-1": null}, "structure": {"cell": {"a": 10.251, "b": 5.995, "c": 10.751, "beta": 111.83}, "sites": [["Ba", "4i", 0.1281, 0, 0.3905], ["Ba", "4i", 0.2732, 0, 0.8428], ["La", "2a", 0, 0, 0], ["Ir", "2d", 0, 0.5, 0.5], ["Ir", "4i", 0.4324, 0, 0.2482], ["O", "4i", 0.2473, 0, 0.1127], ["O", "4i", 0.374, 0, 0.6061], ["O", "8j", 0.0111, 0.2641, 0.8465], ["O", "8j", 0.1129, 0.2637, 0.6328]], "relaxed_in": "r²SCAN", "starting_structure": "a guess, made by putting other elements into another crystal's structure, and relaxing or resizing it with learned potentials"}, "ground_state": {"method": "r²SCAN", "program": "dft", "energy_above_hull_meV_per_atom": 0, "magnetic_order": "antiferromagnetic"}, "notes_on_the_results": {"notes": ["In r²SCAN the gap is under 0.3 eV, so the crystal was relaxed again in PBEsol+U, with a U of 2.5 eV on Ir. These results are for that crystal, and the structure that is given is the one from which it began. The new cell is 2.1% smaller, and its gap on the k-mesh is 0.26 eV. In PBEsol+U the least direct gap is only 0.26 eV, under our limit of 0.3 eV, below which the response to a field may not be converged. So the spectrum's numbers are only as calculated, and none but the number of lines counts as a value.", "The second strongest line, at 573 cm⁻¹, is 89% as strong as the strongest, so a small error could make them change places.", "The Born charges, as means over directions and each element's atoms, are 2.87 for Ba, 6.54 for La, 3.24 for Ir and −2.31 for O. A line's dipole needn't follow from the mean Born charges, since their principal values run from 1.70 to 3.26 for Ba, from 5.23 to 9.05 for La, from 0.89 to 9.61 for Ir and from −5.67 to −0.96 for O.", "Spin–orbit coupling may invert the bands, and these values, which leave it out, could then be far off.", "The remaining notes are on the crystal's structure and ground state.", "Without a U, the gap in r²SCAN of a compound with moments on an open d shell can be several times too narrow."]}, "run_times": {"this_property": ["PBEsol+U single point, 8 runs (20 atoms, spin-polarised): from 16 s (24 k-points, light settings) to 41 s (32 k-points) on 4 vCPUs (AMD EPYC), summing to 3.2 min.", "PBEsol+U single point, 2 runs (20 atoms, spin-polarised): 20 s (147 k-points) and 37 s (192 k-points) on 16 vCPUs (AMD EPYC).", "PBEsol+U search for the lowest filling of the orbitals, 2 runs (20 atoms, 15 k-points, spin-polarised, light settings): 26 s to 1.9 min each on 4 vCPUs (AMD EPYC).", "PBEsol+U relaxation (20 atoms, 64 k-points, spin-polarised, 8 steps): 39 s on 16 vCPUs (AMD EPYC).", "PBEsol+U single point with band energies, 3 runs (20 atoms, 147 k-points, spin-polarised): from 27 s (bands at 15 k-points) to 54 s (bands at 131 k-points) on 16 vCPUs (AMD EPYC), summing to 1.9 min.", "PBEsol+U DFPT Γ-point phonons, permittivity and Born charges with their ground state (20 atoms, 147 k-points, 256-point k-mesh for the density and further k-points of its own for the field's response, spin-polarised): 10 min on 32 vCPUs (AMD EPYC).", "Together these used 6.9 vCPU-hours."]}}